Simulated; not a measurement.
{"material": "P-3m1 CaMg₂Sb₂(0001) on R-3m Ba₃Nb₂O₈(0001)", "family": "junctions of semiconductors and insulators", "design": {"substrate": "Ba3Nb2O8", "film": "CaMg2Sb2", "fit": 1}, "method": "One abrupt interface between two stoichiometric slabs in vacuum, at 0 K, with the film strained to the substrate. Indices are on the axes of each space group's standard setting. Each crystal was relaxed beforehand in r²SCAN+rVV10 in VASP. The learned potential PET-MAD ranked its faces and endings, and with D3 chose the arrangement, and but for magnetic metals and some other magnets set the film's thinning and inner displacements and each slab's far face, which DFT holds as they are. r²SCAN+rVV10 in our DFT code (PAW, 480 eV, dipole correction) relaxed up to 6 Å on each side of the interface, and the same atoms of each slab alone, for up to three pairs of endings. The values are those of the pair with the highest work of separation less the cost of its two cuts, which is the potential's less what the bare slabs gain in DFT. Band edges are those of the unstrained bulk crystals in HSE06, plus any spin–orbit shift from r²SCAN in VASP, lined up by the atoms' potentials in each slab's middle, and followed to the interface along any field there.", "check_against_measurements": {"summary": "The valence offsets were compared with published measurements on 103 pairs, whatever face was measured, and the conduction offsets on 40, many of them derived from measured gaps. They were 0.91 and 0.93 eV off (root mean square). Half of the valence offsets were within 0.38 eV, but 19 missed by over 1 eV, and the worst by 3.9 eV. Sorted afterwards, those with a face that is said to be made neutral by a partly filled plane, or with a warning of a field, did no better than predicting no change, and those with a gap of over 6 eV were about 1.2 eV off. The work and the dipole are unchecked. About a fifth of the library was added after this comparison: most of its magnets, ordered alloys and semimetals, every crystal of over 24 atoms, and those with Pr, Nd or a noble gas.", "properties": {"valence offset": {"bar": "missed, with a mean error in a change of 0.92 eV, against a bar of 0.35 and 1.76 for predicting no change", "least_change_taken_as_resolved": "0.95 eV"}, "conduction offset": {"bar": "missed, with a mean error in a change of 0.70 eV, against a bar of 0.35 and 1.42 for predicting no change", "least_change_taken_as_resolved": "0.95 eV"}}}, "known_limit": "Our DFT code often warns that a k-mesh, which is shifted off Γ, lacks the crystal's symmetry. For 107 bulk crystals with that warning, the HSE06 gaps were within 0.1 eV of VASP's. Its effect on the slabs is untested.", "warnings": ["Nothing tests how far the two crystals would react in time, or whether this interface could be grown. Other faces, endings or oxygen contents can give very different values."], "caution": "Some of these results are doubtful; see the notes after them.", "substrate": {"formula": "Ba3Nb2O8", "space_group": "R-3m", "lattice_lengths_A": [6.006, 6.006, 21.349], "face": "(0001)", "cells_in_the_ending": 1, "outer_planes_before_relaxing": "Ba, O₃ at 0.7 Å, Nb at 1.3 Å, O at 2.6 Å", "on_the_relaxed_bare_face": "each element's outermost atom lies at a depth of 0.0 Å for Ba, 0.5 Å for O and 1.2 Å for Nb", "hse06_gap_eV": 6.19, "r2scan_rvv10_gap_without_spin_orbit_coupling_eV": 5.24, "spin_orbit_coupling_included": true, "bare_ionisation_energy_eV": 5.41, "bare_electron_affinity_eV": -0.78}, "film": {"formula": "CaMg2Sb2", "space_group": "P-3m1", "lattice_lengths_A": [4.652, 4.652, 7.538], "face": "(0001)", "cells_in_the_ending": 1, "outer_planes_before_relaxing": "Mg, Sb at 0.9 Å, Ca at 2.8 Å", "on_the_relaxed_bare_face": "each element's outermost atom lies at a depth of 0.0 Å for Mg, 0.7 Å for Sb and 2.7 Å for Ca", "note": "The lattice lengths are the unstrained crystal's, and the bare levels the strained film's.", "hse06_gap_eV": 1.17, "r2scan_rvv10_gap_without_spin_orbit_coupling_eV": 1.15, "spin_orbit_coupling_included": true, "bare_ionisation_energy_eV": 3.54, "bare_electron_affinity_eV": 2.36}, "fit": "7 cells of CaMg₂Sb₂(0001) on 4 of Ba₃Nb₂O₈(0001), with [1-540] along [1-210], in 125.0 Å² and 261 atoms; the film is strained by −2.4% and −2.4% in the plane and +1.5% along its normal", "values": {"valence_offset_eV": 3.95, "conduction_offset_eV": -1.07, "work_of_separation_J_per_m2": 0.84, "shortest_distance_across_A": 2.01, "interface_dipole_eV": 2.07, "alignment": "straddling (type I), with the lower conduction edge in CaMg₂Sb₂ and the higher valence edge in CaMg₂Sb₂"}, "standard_errors": {}, "definitions": {"valence_offset_eV": "The film's valence edge less the substrate's.", "conduction_offset_eV": "The film's conduction edge less the substrate's.", "work_of_separation_J_per_m2": "The energy to part the interface into two relaxed slabs, with the film still strained.", "shortest_distance_across_A": "The shortest distance between an atom of the substrate and one of the film.", "interface_dipole_eV": "How far joining raises the film's levels against the substrate's, from where a common vacuum level puts them."}, "search": ["the learned potential PET-MAD, with D3's dispersion, relaxed 32 placings, and has a work of separation of 0.89 J/m² for this one", "Ba₃Nb₂O₈ ends, before relaxing and in one cell of its face, in Ba, O₃ at 0.7 Å, Nb at 1.3 Å, O at 2.6 Å", "CaMg₂Sb₂ ends, before relaxing and in one cell of its face, in Mg, Sb at 0.9 Å, Ca at 2.8 Å"], "other_endings": [], "bonding": "shortest distance across 2.01 Å (Mg–O, the film's atom first); contacts within 1.17 times their covalent radii and 0.7 Å of both atoms' shortest: Mg–O 4.8 per nm² at 2.01–2.06 Å, Mg–Ba 2.4 per nm² at 3.40–3.41 Å, Sb–Ba 6.4 per nm² at 3.49–4.10 Å", "structure": {"cell_A": [[12.012, 0.0, 0.0], [-6.006, 10.403, 0.0], [0.0, 0.0, 56.0]], "symbols": "Ba O O O Nb O Ba O Nb O O O Ba Ba O O O Nb O Ba O Nb O O O Ba Ba O O O Nb O Ba O Nb O O O Ba Ba O O O Nb O Ba O Nb O O O Ba Ba O O O Nb O Ba O Nb O O O Ba Ba O O O Nb O Ba O Nb O O O Ba Ba O O O Nb O Ba O Nb O O O Ba Ba O O O Nb O Ba O Nb O O O Ba Ba O O O Nb O Ba O Nb O O O Ba Ba O O O Nb O Ba O Nb O O O Ba Ba O O O Nb O Ba O Nb O O O Ba Ba O O O Nb O Ba O Nb O O O Ba Mg Sb Ca Sb Mg Mg Sb Ca Sb Mg Mg Sb Ca Sb Mg Mg Sb Ca Sb Mg Mg Sb Ca Sb Mg Mg Sb Ca Sb Mg Mg Sb Ca Sb Mg Mg Sb Ca Sb Mg Mg Sb Ca Sb Mg Mg Sb Ca Sb Mg Mg Sb Ca Sb Mg Mg Sb Ca Sb Mg Mg Sb Ca Sb Mg Mg Sb Ca Sb Mg Mg Sb Ca Sb Mg Mg Sb Ca Sb Mg Mg Sb Ca Sb Mg Mg Sb Ca Sb Mg Mg Sb Ca Sb Mg Mg Sb Ca Sb Mg Mg Sb Ca Sb Mg", "substrate_atoms": 156, "positions_from_the_learned_potential_A": [[3.0, 5.2, 6.76], [10.68, 2.22, 7.35], [1.75, 2.94, 7.36], [-0.41, 5.25, 7.33], [3.0, 1.73, 7.97], [3.01, 5.19, 9.19], [-0.01, 3.48, 9.41], [3.01, 1.7, 9.81], [-3.0, 5.2, 11.04], [1.5, 4.33, 11.65], [-1.5, 4.33, 11.65], [0.0, 1.74, 11.65], [3.0, 1.73, 12.35], [-0.0, 3.47, 13.74], [1.51, 0.87, 14.44], [4.5, 0.87, 14.44], [3.0, 3.46, 14.44], [-3.0, 5.2, 15.06], [-0.0, 3.47, 16.3], [3.0, 1.73, 16.6], [0.0, 0.0, 16.9], [0.0, 3.47, 18.14], [4.5, 2.6, 18.77], [1.51, 2.6, 18.77], [3.0, 0.01, 18.77], [0.0, 0.0, 19.46], [3.0, 1.73, 20.86], [1.51, 4.34, 21.56], [-1.51, 4.34, 21.56], [0.0, 1.73, 21.56], [-0.01, 3.47, 22.19], [2.54, 1.88, 23.56], [0.17, 0.17, 23.7], [0.02, 3.52, 24.04], [3.03, 1.86, 25.34], [1.81, 0.89, 26.39], [4.58, 0.94, 25.51], [3.37, 3.57, 26.01], [-0.54, 3.62, 26.54], [-0.0, 10.4, 6.76], [7.67, 7.42, 7.35], [-1.26, 8.14, 7.36], [2.59, 0.05, 7.33], [-0.0, 6.93, 7.97], [0.01, 10.39, 9.19], [-3.01, 8.68, 9.41], [0.01, 6.9, 9.81], [0.0, 0.0, 11.04], [-1.51, 9.53, 11.65], [-4.5, 9.53, 11.65], [-3.0, 6.94, 11.65], [0.0, 6.94, 12.35], [-3.0, 8.67, 13.74], [-1.5, 6.07, 14.44], [1.5, 6.07, 14.44], [0.0, 8.66, 14.44], [-6.01, 10.4, 15.06], [-3.0, 8.67, 16.3], [0.0, 6.94, 16.6], [-3.0, 5.2, 16.9], [-3.0, 8.67, 18.14], [1.5, 7.8, 18.77], [-1.5, 7.8, 18.77], [0.0, 5.21, 18.77], [-3.0, 5.2, 19.46], [-0.0, 6.94, 20.86], [-1.5, 9.54, 21.56], [-4.51, 9.54, 21.56], [-3.0, 6.93, 21.56], [-3.0, 8.67, 22.16], [0.42, 7.26, 23.56], [8.81, 5.12, 23.69], [-2.97, 8.74, 24.0], [0.1, 6.85, 25.33], [-1.49, 6.0, 25.48], [1.39, 5.69, 26.03], [-0.12, 8.39, 26.38], [-3.03, 8.63, 26.49], [9.01, 5.2, 6.76], [4.67, 2.22, 7.35], [7.75, 2.94, 7.36], [5.59, 5.25, 7.33], [9.01, 1.73, 7.97], [-2.99, 5.19, 9.19], [6.0, 3.48, 9.41], [9.02, 1.7, 9.81], [3.0, 5.2, 11.04], [7.5, 4.33, 11.65], [4.51, 4.33, 11.65], [6.01, 1.74, 11.65], [9.01, 1.73, 12.35], [6.01, 3.47, 13.74], [7.51, 0.87, 14.44], [10.5, 0.87, 14.44], [9.01, 3.46, 14.44], [3.0, 5.2, 15.06], [6.01, 3.47, 16.3], [9.01, 1.73, 16.6], [6.01, 0.0, 16.9], [6.01, 3.47, 18.14], [10.5, 2.6, 18.77], [7.51, 2.6, 18.77], [9.01, 0.01, 18.77], [6.01, 0.0, 19.46], [9.01, 1.73, 20.86], [7.51, 4.34, 21.56], [4.5, 4.34, 21.56], [6.01, 1.73, 21.56], [6.01, 3.46, 22.19], [9.13, 2.13, 23.27], [0.04, 10.15, 23.71], [6.06, 3.46, 24.04], [9.04, 1.8, 25.06], [7.65, 0.72, 25.58], [10.62, 1.06, 25.67], [8.82, 3.45, 25.83], [6.17, 2.88, 26.53], [6.0, 10.4, 6.76], [1.67, 7.42, 7.35], [4.75, 8.14, 7.36], [8.6, 0.05, 7.33], [6.01, 6.93, 7.97], [-6.0, 10.39, 9.19], [3.0, 8.68, 9.41], [6.01, 6.9, 9.81], [6.01, 0.0, 11.04], [4.5, 9.53, 11.65], [1.51, 9.53, 11.65], [3.0, 6.94, 11.65], [6.01, 6.94, 12.35], [3.0, 8.67, 13.74], [4.51, 6.07, 14.44], [7.5, 6.07, 14.44], [6.01, 8.66, 14.44], [0.0, 10.4, 15.06], [3.0, 8.67, 16.3], [6.01, 6.94, 16.6], [3.0, 5.2, 16.9], [3.0, 8.67, 18.14], [7.5, 7.8, 18.77], [4.51, 7.8, 18.77], [6.01, 5.21, 18.77], [3.0, 5.2, 19.46], [6.01, 6.94, 20.86], [4.51, 9.54, 21.56], [1.5, 9.54, 21.56], [3.0, 6.93, 21.56], [3.01, 8.67, 22.19], [6.12, 6.44, 23.54], [2.97, 5.19, 23.63], [3.04, 8.74, 24.03], [5.89, 6.87, 25.32], [4.22, 6.35, 25.98], [7.31, 6.28, 26.39], [5.96, 8.68, 25.49], [3.45, 9.12, 26.51], [4.73, 0.23, 49.24], [-0.42, 8.15, 48.56], [1.3, 10.14, 46.59], [4.73, 0.23, 44.73], [-0.42, 8.15, 43.76], [4.73, 0.23, 41.8], [-0.42, 8.15, 40.84], [1.3, 10.13, 38.96], [4.73, 0.23, 37.07], [-0.42, 8.15, 36.11], [4.73, 0.23, 34.15], [-0.45, 8.14, 33.26], [1.14, 9.91, 31.34], [4.59, 0.23, 29.35], [-0.11, 8.33, 28.39], [1.3, 3.2, 49.24], [2.16, 0.72, 48.56], [3.88, 2.71, 46.59], [1.3, 3.2, 44.73], [2.16, 0.72, 43.76], [1.3, 3.2, 41.8], [2.16, 0.72, 40.84], [3.87, 2.7, 38.96], [1.3, 3.2, 37.07], [2.16, 0.72, 36.11], [1.3, 3.2, 34.15], [2.18, 0.7, 33.26], [3.68, 2.72, 31.35], [1.38, 3.41, 29.44], [1.86, 0.91, 28.4], [6.44, 9.15, 49.24], [7.3, 6.67, 48.56], [-2.99, 8.65, 46.59], [6.45, 9.14, 44.73], [7.3, 6.67, 43.76], [6.45, 9.14, 41.8], [7.31, 6.67, 40.84], [-2.99, 8.65, 38.96], [6.45, 9.14, 37.07], [7.3, 6.67, 36.11], [6.45, 9.14, 34.15], [7.31, 6.7, 33.26], [-2.99, 8.64, 31.25], [6.52, 9.02, 29.35], [7.29, 6.31, 28.4], [-2.14, 6.18, 49.24], [-1.28, 3.7, 48.56], [0.44, 5.68, 46.59], [-2.13, 6.17, 44.73], [-1.28, 3.69, 43.76], [-2.13, 6.17, 41.8], [-1.27, 3.7, 40.84], [0.44, 5.68, 38.96], [-2.13, 6.17, 37.07], [-1.28, 3.69, 36.11], [-2.13, 6.17, 34.15], [-1.28, 3.7, 33.11], [0.56, 5.83, 31.34], [-2.06, 6.29, 29.34], [-1.29, 3.74, 29.85], [9.02, 1.72, 49.24], [3.87, 9.64, 48.56], [-0.41, 1.22, 46.59], [9.02, 1.71, 44.73], [3.87, 9.64, 43.76], [9.02, 1.71, 41.8], [3.87, 9.64, 40.84], [-0.42, 1.22, 38.96], [9.02, 1.71, 37.07], [3.87, 9.64, 36.11], [9.02, 1.71, 34.15], [3.88, 9.64, 33.11], [-0.15, 1.18, 31.35], [9.02, 1.71, 29.28], [3.92, 9.62, 29.85], [2.15, 7.66, 49.24], [3.01, 5.18, 48.56], [4.73, 7.16, 46.59], [2.16, 7.66, 44.73], [3.01, 5.18, 43.76], [2.16, 7.66, 41.8], [3.02, 5.18, 40.84], [4.73, 7.16, 38.96], [2.16, 7.66, 37.07], [3.01, 5.18, 36.11], [2.16, 7.66, 34.15], [3.01, 5.18, 33.26], [4.81, 6.98, 31.35], [2.3, 7.48, 29.41], [3.01, 5.21, 27.18], [5.59, 4.69, 49.24], [6.45, 2.21, 48.56], [8.17, 4.19, 46.59], [5.59, 4.68, 44.73], [6.45, 2.21, 43.76], [5.59, 4.69, 41.8], [6.45, 2.21, 40.84], [8.16, 4.19, 38.96], [5.59, 4.68, 37.07], [6.45, 2.21, 36.11], [5.59, 4.69, 34.15], [6.45, 2.2, 33.11], [8.05, 4.43, 31.35], [5.36, 4.65, 29.43], [6.41, 2.18, 29.85]], "relaxed_positions_A": [[3.0, 5.2, 6.76], [10.68, 2.22, 7.35], [1.75, 2.94, 7.36], [-0.41, 5.25, 7.33], [3.0, 1.73, 7.97], [3.01, 5.19, 9.19], [-0.01, 3.48, 9.41], [3.01, 1.7, 9.81], [-3.0, 5.2, 11.04], [1.5, 4.33, 11.65], [-1.5, 4.33, 11.65], [0.0, 1.74, 11.65], [3.0, 1.73, 12.35], [0.0, 3.47, 13.74], [1.51, 0.87, 14.44], [4.5, 0.87, 14.44], [3.0, 3.46, 14.44], [-3.0, 5.2, 15.06], [0.0, 3.47, 16.3], [3.0, 1.73, 16.6], [0.0, 0.0, 16.9], [0.0, 3.47, 18.14], [4.5, 2.6, 18.77], [1.51, 2.6, 18.77], [3.0, 0.01, 18.77], [0.0, 0.0, 19.46], [3.0, 1.73, 20.86], [1.51, 4.34, 21.56], [-1.51, 4.34, 21.56], [0.0, 1.73, 21.56], [-0.01, 3.47, 22.2], [2.55, 1.89, 23.54], [0.18, 0.19, 23.73], [0.02, 3.5, 24.03], [3.03, 1.86, 25.33], [1.8, 0.89, 26.36], [4.58, 0.93, 25.5], [3.38, 3.57, 25.99], [-0.57, 3.65, 26.56], [-0.0, 10.4, 6.76], [7.67, 7.42, 7.35], [-1.26, 8.14, 7.36], [2.59, 0.05, 7.33], [-0.0, 6.93, 7.97], [0.01, 10.39, 9.19], [-3.01, 8.68, 9.41], [0.01, 6.9, 9.81], [0.0, 0.0, 11.04], [-1.51, 9.53, 11.65], [-4.5, 9.53, 11.65], [-3.0, 6.94, 11.65], [0.0, 6.94, 12.35], [-3.0, 8.67, 13.74], [-1.5, 6.07, 14.44], [1.5, 6.07, 14.44], [0.0, 8.66, 14.44], [-6.01, 10.4, 15.06], [-3.0, 8.67, 16.3], [0.0, 6.94, 16.6], [-3.0, 5.2, 16.9], [-3.0, 8.67, 18.14], [1.5, 7.8, 18.77], [-1.5, 7.8, 18.77], [0.0, 5.21, 18.77], [-3.0, 5.2, 19.46], [0.0, 6.94, 20.86], [-1.5, 9.54, 21.56], [-4.51, 9.54, 21.56], [-3.0, 6.93, 21.56], [-3.0, 8.67, 22.16], [0.4, 7.25, 23.53], [8.79, 5.14, 23.71], [-2.98, 8.73, 24.0], [0.1, 6.85, 25.31], [-1.49, 5.99, 25.47], [1.39, 5.69, 26.0], [-0.12, 8.4, 26.35], [-3.01, 8.64, 26.49], [9.01, 5.2, 6.76], [4.67, 2.22, 7.35], [7.75, 2.94, 7.36], [5.59, 5.25, 7.33], [9.01, 1.73, 7.97], [-2.99, 5.19, 9.19], [6.0, 3.48, 9.41], [9.02, 1.7, 9.81], [3.0, 5.2, 11.04], [7.5, 4.33, 11.65], [4.51, 4.33, 11.65], [6.01, 1.74, 11.65], [9.01, 1.73, 12.35], [6.01, 3.47, 13.74], [7.51, 0.87, 14.44], [10.5, 0.87, 14.44], [9.01, 3.46, 14.44], [3.0, 5.2, 15.06], [6.01, 3.47, 16.3], [9.01, 1.73, 16.6], [6.01, 0.0, 16.9], [6.01, 3.47, 18.14], [10.5, 2.6, 18.77], [7.51, 2.6, 18.77], [9.01, 0.01, 18.77], [6.01, 0.0, 19.46], [9.01, 1.73, 20.86], [7.51, 4.34, 21.56], [4.5, 4.34, 21.56], [6.01, 1.73, 21.56], [6.01, 3.46, 22.19], [9.11, 2.13, 23.26], [0.05, 10.14, 23.73], [6.06, 3.46, 24.03], [9.04, 1.81, 25.06], [7.65, 0.71, 25.58], [10.62, 1.09, 25.66], [8.8, 3.46, 25.83], [6.17, 2.84, 26.54], [6.0, 10.4, 6.76], [1.67, 7.42, 7.35], [4.75, 8.14, 7.36], [8.6, 0.05, 7.33], [6.01, 6.93, 7.97], [-6.0, 10.39, 9.19], [3.0, 8.68, 9.41], [6.01, 6.9, 9.81], [6.01, 0.0, 11.04], [4.5, 9.53, 11.65], [1.51, 9.53, 11.65], [3.0, 6.94, 11.65], [6.01, 6.94, 12.35], [3.0, 8.67, 13.74], [4.51, 6.07, 14.44], [7.5, 6.07, 14.44], [6.01, 8.66, 14.44], [0.0, 10.4, 15.06], [3.0, 8.67, 16.3], [6.01, 6.94, 16.6], [3.0, 5.2, 16.9], [3.0, 8.67, 18.14], [7.5, 7.8, 18.77], [4.51, 7.8, 18.77], [6.01, 5.21, 18.77], [3.0, 5.2, 19.46], [6.01, 6.94, 20.86], [4.51, 9.54, 21.56], [1.5, 9.54, 21.56], [3.0, 6.93, 21.56], [3.01, 8.67, 22.19], [6.12, 6.45, 23.52], [2.98, 5.18, 23.65], [3.02, 8.75, 24.02], [5.89, 6.88, 25.31], [4.23, 6.36, 25.97], [7.33, 6.29, 26.36], [5.95, 8.69, 25.48], [3.48, 9.14, 26.52], [4.73, 0.23, 49.29], [-0.42, 8.15, 48.6], [1.3, 10.13, 46.63], [4.73, 0.22, 44.77], [-0.42, 8.15, 43.8], [4.73, 0.22, 41.85], [-0.42, 8.15, 40.88], [1.3, 10.13, 39.0], [4.73, 0.22, 37.12], [-0.42, 8.15, 36.15], [4.73, 0.22, 34.19], [-0.45, 8.14, 33.29], [1.13, 9.9, 31.36], [4.56, 0.24, 29.33], [-0.1, 8.36, 28.36], [1.29, 3.2, 49.29], [2.15, 0.72, 48.6], [3.87, 2.7, 46.63], [1.3, 3.19, 44.77], [2.15, 0.72, 43.8], [1.3, 3.2, 41.85], [2.16, 0.72, 40.88], [3.87, 2.7, 39.0], [1.3, 3.19, 37.12], [2.15, 0.72, 36.15], [1.3, 3.2, 34.19], [2.18, 0.7, 33.3], [3.68, 2.73, 31.36], [1.37, 3.39, 29.45], [1.82, 0.9, 28.37], [6.44, 9.14, 49.29], [7.3, 6.66, 48.6], [-2.99, 8.65, 46.63], [6.44, 9.14, 44.77], [7.3, 6.66, 43.8], [6.44, 9.14, 41.85], [7.3, 6.66, 40.88], [-2.99, 8.64, 39.0], [6.44, 9.14, 37.12], [7.3, 6.66, 36.15], [6.44, 9.14, 34.19], [7.31, 6.7, 33.29], [-2.99, 8.64, 31.25], [6.52, 8.99, 29.33], [7.31, 6.28, 28.36], [-2.14, 6.17, 49.29], [-1.28, 3.69, 48.6], [0.44, 5.67, 46.63], [-2.13, 6.17, 44.77], [-1.28, 3.69, 43.8], [-2.14, 6.17, 41.85], [-1.28, 3.69, 40.88], [0.44, 5.67, 39.0], [-2.13, 6.17, 37.12], [-1.28, 3.69, 36.15], [-2.14, 6.17, 34.19], [-1.28, 3.7, 33.14], [0.57, 5.83, 31.35], [-2.04, 6.3, 29.33], [-1.3, 3.73, 29.88], [9.02, 1.71, 49.29], [3.87, 9.64, 48.6], [-0.42, 1.22, 46.63], [9.02, 1.71, 44.77], [3.87, 9.63, 43.8], [9.02, 1.71, 41.85], [3.87, 9.64, 40.88], [-0.42, 1.21, 39.0], [9.02, 1.71, 37.12], [3.87, 9.63, 36.15], [9.02, 1.71, 34.19], [3.88, 9.63, 33.14], [-0.14, 1.18, 31.37], [9.02, 1.7, 29.3], [3.93, 9.62, 29.87], [2.15, 7.66, 49.29], [3.01, 5.18, 48.6], [4.73, 7.16, 46.63], [2.15, 7.65, 44.77], [3.01, 5.18, 43.8], [2.15, 7.65, 41.85], [3.01, 5.18, 40.88], [4.73, 7.16, 39.0], [2.15, 7.65, 37.12], [3.01, 5.18, 36.15], [2.15, 7.65, 34.19], [3.01, 5.18, 33.3], [4.79, 6.97, 31.36], [2.29, 7.49, 29.42], [3.02, 5.22, 27.18], [5.58, 4.68, 49.29], [6.44, 2.21, 48.6], [8.16, 4.19, 46.63], [5.59, 4.68, 44.77], [6.44, 2.2, 43.8], [5.59, 4.68, 41.85], [6.45, 2.2, 40.88], [8.16, 4.19, 39.0], [5.59, 4.68, 37.12], [6.44, 2.2, 36.15], [5.59, 4.68, 34.19], [6.44, 2.2, 33.14], [8.04, 4.45, 31.37], [5.37, 4.65, 29.44], [6.41, 2.16, 29.87]], "largest_force_eV_per_A": 0.073}, "notes_on_the_results": {"warnings": ["The joined cell has rearranged, moving an atom of Mg in CaMg₂Sb₂ by 1.4 Å, and another search could end elsewhere."]}, "run_times": ["structure search with the learned potential PET-MAD and D3 (261 atoms): 741 s on 16 vCPUs (AMD EPYC).", "r²SCAN+rVV10 potentials and edges of a bulk crystal in our DFT code, 2 runs (5 to 13 atoms): 6 s each on 16 vCPUs (AMD EPYC, Intel Xeon).", "HSE06 band edges of a bulk crystal in our DFT code, 2 runs (5 to 13 atoms): 7 to 11 s each on 16 vCPUs (AMD EPYC).", "r²SCAN+rVV10 relaxation of a slab in our DFT code, 3 runs (105 to 261 atoms): 74 to 1,094 s each on 16 vCPUs (Intel Xeon).", "r²SCAN+rVV10 single point of a slab in our DFT code, 3 runs (105 to 261 atoms): 69 to 350 s each on 16 vCPUs (AMD EPYC, Intel Xeon)."]}